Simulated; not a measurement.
{"formula": "Y3MgAlS7", "space_group": "P6_3", "property": "orbital make-up of the electronic states", "method": {"name": "r²SCAN, with Löwdin's projections of the states", "program": "our DFT code", "known_error": "In our tests on 61 crystals, our DFT code and VASP agreed within 0.05 eV on a centre and 1 point on a share nine times in ten, but another choice of orbitals often changes a share by 10 to 60% of itself, and typically moves a centre by 0.1 eV, or by 0.3 for an early metal's d and 0.7 for a metal's p."}, "notes": ["Our DFT code projects the states on free atoms' orbitals, made orthogonal by Löwdin's method, and our own script averages over energy, so counts and shares are approximate.", "A shell's centre is the mean energy of the middle 80% of its filled states, over all its element's atoms, and its marks are the means around their 10% and 90% points. Its count includes its share of the bonds, so a formally empty shell has one too.", "Energies are from the valence-band top, and states are counted down to −17 eV. A shell may have gaps between its marks, so its centre is a mean and needn't be a level. Weight in a distant band can pull a mark far out, and the centre too.", "The shares of the highest filled and the lowest empty state are means over any states that are degenerate with them. Those within 0.3 eV can differ, since a flatter band nearby can outweigh that state.", "The rest of the states lies in shells that aren't named, such as most elements' outer s, or in no orbital, as between the atoms. Most metals' empty p shells aren't projected on, so their neighbours' counts and shares take in part of that weight.", "The d shell of Y is wide enough to take in part of the neighbours' states, so its weight in the filled states can be too high.", "The remaining notes are on the crystal's structure and ground state.", "The gap in r²SCAN is typically 20 to 30% too narrow, by our tests."], "structure": {"cell": {"a": 9.7, "c": 6.163}, "sites": [["Y", "6c", 0.1521, 0.3811, 0], ["Mg", "2a", 0, 0, 0.3305], ["Al", "2b", "1/3", "2/3", 0.4237], ["S", "2b", "1/3", "2/3", 0.7867], ["S", "6c", 0.0937, 0.5734, 0.2677], ["S", "6c", 0.1054, 0.2428, 0.5907]], "relaxed_in": "r²SCAN", "starting_structure": "a guess, made by putting other elements into another crystal's structure, and relaxing or resizing it with learned potentials"}, "values": {"filled_shells": {"Y 4d": {"electrons_per_atom": 1.7, "centre_eV": null, "lower_mark_eV": null, "upper_mark_eV": -1.0}, "Al 3p": {"electrons_per_atom": 1.6, "centre_eV": null, "lower_mark_eV": null, "upper_mark_eV": -1.7}, "S 3p": {"electrons_per_atom": 4.9, "centre_eV": -2.1, "lower_mark_eV": -4.0, "upper_mark_eV": -0.7}}, "shares_within_0.3_eV_of_the_valence_band_top_percent": {"S 3p": 95, "Y 4d": 3, "the rest": 2}, "shares_within_0.3_eV_of_the_conduction_band_bottom_percent": {"Y 4d": 80, "S 3p": 6, "Al 3p": 1, "the rest": 13}, "shares_of_the_highest_filled_state_percent": {"S 3p": 97, "Y 4d": 1, "the rest": 2}, "shares_of_the_lowest_empty_state_percent": {"Y 4d": 80, "S 3p": 6, "Al 3p": 1, "the rest": 13}}, "ground_state": {"method": "r²SCAN", "program": "our DFT code", "energy_above_hull_meV_per_atom": 18, "magnetic_order": "none"}, "notes_on_the_results": {"notes": ["Part of Y 4d lies far down, among the s bands, which pull its lower mark down to −11.7 eV, and can pull its centre too, which comes out at −3.41 eV, so neither is given as a value.", "Part of Al 3p lies far down, among the s bands, which pull its lower mark down to −12.1 eV, and can pull its centre too, which comes out at −6.54 eV, so neither is given as a value."]}, "run_times": {"this_property": ["Our DFT code, r²SCAN single point with density of states (24 atoms, 36 k-points, 441-point k-mesh for the density of states): 52 s on 16 vCPUs (AMD EPYC)."]}}